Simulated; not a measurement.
{"title": "Diffusion of Pd through ε-TaN, as an interstitial", "series": ["Guests in ε-TaN, between the sites", "Pd in conducting nitrides, between the sites"], "method": "Plane-wave PAW DFT in our DFT code, in a neutral periodic cell of the ideal crystal, of fixed size, at 0 K, with no zero-point energy or spin–orbit coupling. The learned potential PET-OMat-S 1.0 proposed starting structures, and gives none of the values. r²SCAN relaxed them with quicker settings: a 2×2×2 k-mesh, a smearing of 0.2 eV, coarser grids, larger cores for a host's late metals, and plane waves that fade out around 390 eV. r²SCAN's energies are single points at those structures, on a 5×4×4 mesh (interpolated from a coarser one) with that cutoff at 510 eV and a search for lower electronic and magnetic states, and are extrapolated from a smearing of 0.1 eV to none. PBEsol, RPBE and optB86b-vdW gave single points on the coarse mesh, with spin only where r²SCAN has moments and with those structures stretched to each one's own lattice, and take r²SCAN's correction for the mesh. Tantalum has 13 valence electrons.", "search": "The potential found 16 forms and tried 127 paths between them. r²SCAN then made 32 relaxations, screened the saddles that could matter by single points, and made 23 climbing-image elastic bands, from bent starts. No saddle's vibrations were calculated. The search lets the guest push out a host atom that stays near, but adds no other defect to the ideal crystal. This is diffusion through the perfect lattice, while in a real film grain boundaries are often much faster.", "definitions": "The migration barrier is the highest saddle of the lowest path found on which the guest can travel without end, over the defect's lowest form. The highest saddle over the guest's own element is the solution energy plus the barrier. The guest comes from face-centred cubic Pd. A relaxation volume is by how much the defect would swell the crystal at a fixed shape (which the bulk modulus also assumes), and directions are on the conventional cell's three axes.", "known_errors": "Interstitials' barriers in compounds haven't been checked against measurements. In tests, a final mesh 1.6 times as dense moved 9 barriers by 0.01 eV on average (0.4% of their size, and 0.03 eV at most), and 21 vacancies' formation energies by 0.03 eV on average (1.4% of their size, and 0.13 eV at most). Cells of twice the size moved 14 barriers by 0.09 eV on average (3.0% of their size, and 0.39 eV at most), and 12 vacancies' formation energies by 0.07 eV on average (2.3% of their size, and 0.29 eV at most). VASP in our DFT code's place moved 7 barriers by 0.01 eV on average (0.3% of their size, and 0.02 eV at most), and 4 vacancies' formation energies by 0.01 eV on average (0.3% of their size, and 0.02 eV at most). The search can miss a lower path or form. Of 53 routes that a test searched again, twice as hard and with other potentials, 4 ended with a saddle or a resting form over 0.1 eV lower, and 2 with one that much higher, by up to 23% of the barrier. ", "host": {"name": "ε-TaN", "structure": "the hexagonal ε phase", "space_group": "P-62m (189)", "r²SCAN lattice constants, Å": [5.201, 5.201, 2.909], "r²SCAN bulk modulus, GPa": 324, "supercell": "270 sites, at least 14.55 Å from their images", "formation energy, eV per atom": {"r²SCAN": -1.35, "PBEsol": -1.34, "RPBE": -0.98, "optB86b-vdW": -1.34}, "r²SCAN mean Bader charges, e": {"Ta": 1.72, "N": -1.72}, "r²SCAN chemical potentials, in eV from the pure elements'": {"Ta-rich": {"Ta": 0.0, "N": -2.7}, "N-rich": {"Ta": -2.7, "N": 0.0}}}, "values": {"migration barrier, eV": {"r²SCAN": 3.16, "PBEsol": 2.94, "RPBE": 2.98, "optB86b-vdW": 3.01}, "solution energy, eV": {"r²SCAN": 7.85, "PBEsol": 7.57, "RPBE": 7.35, "optB86b-vdW": 7.48}, "highest saddle over the guest's own element, eV": {"r²SCAN": 11.02, "PBEsol": 10.52, "RPBE": 10.34, "optB86b-vdW": 10.49}, "directions": "That barrier is for travel along [0 0 1] or any equivalent.", "migration barrier in all three dimensions (an upper bound), eV": {"r²SCAN": 3.34, "PBEsol": 3.38, "RPBE": 3.07, "optB86b-vdW": 3.26}, "with the guest never resting on a host atom's site": {"lowest such form over the lowest of all, eV": {"r²SCAN": 1.34, "PBEsol": 1.44, "RPBE": 1.43, "optB86b-vdW": 1.35}, "migration barrier from that form, eV": {"r²SCAN": 1.82, "PBEsol": 1.5, "RPBE": 1.55, "optB86b-vdW": 1.66}}, "agreement": "r²SCAN, PBEsol, RPBE and optB86b-vdW put the migration barrier from 2.94 to 3.16 eV, a spread of 7% of r²SCAN's value."}, "rates": {"about": "Each is log₁₀ of a rate in s⁻¹, as ν exp(−E/kT) with that functional's energy. ν is 3.7 THz, the frequency in a sine-shaped well of the limiting hop's r²SCAN height, length and mass. That leaves out the entropy and the number of equivalent hops, which can add two or more decades, and an error of 0.1 eV is 0.75 decades at 400 °C.", "one interstitial's passages over the highest saddle": {"100 °C": {"r²SCAN": -30.1, "PBEsol": -27.2, "RPBE": -27.7, "optB86b-vdW": -28.1}, "400 °C": {"r²SCAN": -11.1, "PBEsol": -9.5, "RPBE": -9.7, "optB86b-vdW": -10.0}, "800 °C": {"r²SCAN": -2.3, "PBEsol": -1.2, "RPBE": -1.4, "optB86b-vdW": -1.6}}}, "the lowest form, in r²SCAN": {"form": "The guest is on a site of N, 0.45 Å from its centre. An atom of N (2.1 Å from the guest) lies off the sites, 2.05 Å from an atom of Ta.", "guest's nearest atoms' distances, Å": {"N": [2.13, 2.7], "Ta": [2.32, 2.39, 2.47, 2.51, 2.53]}, "guest's Bader charge, e": -0.92, "guest's Bader volume, Å³": 16.0, "guest's moment, μB": 0.0, "relaxation volume, Å³": 20.0, "atoms around the guest (x y z from it, Å)": "N 1.52 -0.32 -1.46; Ta 1.29 -1.91 -0.19; Ta -1.92 0.18 1.41; Ta 0.97 1.79 1.40; Ta -1.88 0.16 -1.66; Ta 0.93 1.71 -1.62; N -2.33 -1.36 -0.15; N -0.15 0.46 2.81; N 2.54 1.46 -0.08; N -0.21 0.42 -3.10; N -2.81 1.38 -0.14; Ta 0.90 -1.33 2.72; N 0.37 3.18 -0.13; N -0.17 -3.30 -0.14; Ta 0.87 -1.38 -3.09"}, "the highest saddle, in r²SCAN": {"on a hop in which": "the guest moves 2.35 Å", "guest's nearest atoms' distances, Å": {"N": [1.96, 2.12, 2.15], "Ta": [2.18]}, "guest's Bader charge, e": -0.43, "guest's Bader volume, Å³": 14.6, "guest's moment, μB": 0.0, "relaxation volume, Å³": 20.6, "atoms around the guest (x y z from it, Å)": "N -0.01 1.96 0.00; N -2.11 -0.19 0.00; N 0.19 -2.14 0.00; Ta 2.01 -0.83 0.00; Ta -1.50 1.42 -1.49; Ta -1.50 1.42 1.50; Ta -1.44 -1.75 -1.46; Ta -1.44 -1.75 1.47; Ta 1.29 -0.21 -2.87; Ta 1.29 -0.21 2.87; N 0.21 1.56 -2.88; N 0.21 1.56 2.88; Ta 1.24 2.84 -1.46; Ta 1.24 2.84 1.46; N 0.22 -1.97 -2.88; N 0.22 -1.97 2.88; N -1.95 -0.19 -2.90; N -1.95 -0.19 2.90"}, "path": {"about": "Energies here are r²SCAN's with the quicker settings, over form A, which is the lowest with the final ones. These hops can be repeated without end, and each round advances the guest by 2.91 Å along [0 0 1] on average.", "forms": {"A": {"energy, eV": 0.0, "form": "The guest is on a site of N, 0.45 Å from its centre. An atom of N (2.1 Å from the guest) lies off the sites, 2.05 Å from an atom of Ta."}, "B": {"energy, eV": 1.38, "form": "The guest lies off the sites, 1.68 Å from the nearest."}, "C": {"energy, eV": 1.49, "form": "The guest lies off the sites, 1.47 Å from the nearest. Empty or shared site: Ta (1.5 Å from the guest). An atom of Ta (2.2 Å from the guest) lies off the sites, 2.0 Å from an atom of N."}}, "hops": [{"from": "A", "to": "B", "in which": "an atom of N moves 2.14 Å and the guest moves 1.54 Å", "top, eV": 2.97}, {"from": "B", "to": "C", "in which": "an atom of Ta moves 0.44 Å and an atom of N moves 0.42 Å", "top, eV": 1.49}, {"from": "C", "to": "C", "in which": "the guest moves 2.35 Å", "top, eV": 3.2}, {"from": "C", "to": "B", "in which": "an atom of Ta moves 0.44 Å and an atom of N moves 0.42 Å", "top, eV": 1.49}, {"from": "B", "to": "A", "in which": "an atom of N moves 2.14 Å and the guest moves 1.54 Å", "top, eV": 2.97}]}, "run_times": ["r²SCAN relaxation of the perfect supercell, in our DFT code (270 atoms): 568 s on 16 vCPUs (AMD EPYC).", "r²SCAN single points at the full cutoff, on the fine mesh with a search for lower electronic states, and on the coarse mesh, in our DFT code (270 atoms): 63 s on one H200.", "single points in PBEsol, RPBE, optB86b-vdW, in our DFT code (270 atoms): 1,193 s on 8 vCPUs (AMD EPYC).", "relaxations of a reference crystal or molecule in each functional, in our DFT code, 8 runs (1 to 6 atoms): 5 to 84 s each on 8 vCPUs (AMD EPYC, Intel Xeon).", "a search for forms and paths with the learned potential PET-OMat-S 1.0, which only proposes structures, 2 runs (271 atoms): 3,696 to 4,734 s each on 8 vCPUs (AMD EPYC, Intel Xeon).", "a stretch of the search for the lowest path, which is many r²SCAN relaxations and elastic bands, in our DFT code (271 atoms): 2,334 s on one H100.", "r²SCAN single points at the full cutoff, on the fine mesh with a search for lower electronic states, and on the coarse mesh, in our DFT code, 5 runs (271 atoms): 76 to 96 s each on one H100.", "single points in PBEsol, RPBE, optB86b-vdW, in our DFT code (271 atoms): 99 s on one H100."]}